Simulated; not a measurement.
{"material": "I4/mmm Hf₃Te₂(001) on Pbcm TlF(100)", "family": "metals on semiconductors and insulators", "design": {"substrate": "TlF", "film": "Hf3Te2", "fit": 1}, "method": "One abrupt interface between two stoichiometric slabs in vacuum, at 0 K, with the film strained to the substrate. Indices are on the axes of each space group's standard setting. Each crystal was relaxed beforehand in r²SCAN+rVV10 in VASP. The learned potential PET-MAD ranked its faces and endings, and with D3 chose the arrangement, and but for magnetic metals and some other magnets set the film's thinning and inner displacements and each slab's far face, which DFT holds as they are. r²SCAN+rVV10 in our DFT code (PAW, 480 eV, dipole correction) relaxed up to 6 Å on each side of the interface, and the same atoms of each slab alone, for up to three pairs of endings. The values are those of the pair with the highest work of separation less the cost of its two cuts, which is the potential's less what the bare slabs gain in DFT. Band edges are those of the unstrained bulk crystals in HSE06, plus any spin–orbit shift from r²SCAN in VASP, lined up by the atoms' potentials in each slab's middle, and followed to the interface along any field there.", "check_against_measurements": {"summary": "The barriers were compared with published measurements on 249 pairs, whatever face was measured and with a pair's two barriers related by its measured gap, and were 0.45 eV off for electrons and 0.53 for holes (root mean square), with the largest misses on wide gaps. Their differences between two substrates under one metal beat predicting none, though for electrons only narrowly without the gaps of over 5 eV, but those between two metals on one substrate didn't: they were 0.44 eV off against 0.38, though 70% of those measured at 0.2 eV or more had the right sign. The works were compared with those of 62 pairs, mostly from liquid drops on ceramics or glass and then raised by 28% (the median by which the solid metals' calculated surface energies exceed their liquids' measured surface tensions), and were 0.76 J/m² too high on average, most of all on nitrides, SiC and diamond, and their differences were worse than predicting none (1.04 against 0.54 J/m²). The dipole is unchecked. Where two metals' barriers were calculated to differ by 0.65 eV or more, the measured difference was typically a third of that, so a ranking of metals is the calculation's, and may not hold in real contacts. The 25 electron barriers that were calculated at 0.6 eV or less, with 1.5 eV or more for holes, were 0.5 eV too low on average. About a fifth of the library was added after this comparison: most of its magnets, ordered alloys and semimetals, every crystal of over 24 atoms, and those with Pr, Nd or a noble gas. Eleven electron barriers with those metals, seven of them Cr's, were then 0.77 eV off, or 0.43 without Cr on BN, which was 2.2 eV too low. Three more were stopped unfinished.", "properties": {"electron barrier": {"bar": "missed, with an error in a change of substrate of 0.63 eV, against a bar of 0.40 and 1.31 for predicting no change", "least_change_taken_as_resolved": "0.65 eV"}, "hole barrier": {"bar": "missed, with an error in a change of substrate of 0.80 eV, against a bar of 0.40 and 1.71 for predicting no change", "least_change_taken_as_resolved": "0.8 eV"}}, "failed": {"a barrier's change between two metals on one substrate": "an error of 0.44 eV, against a bar of 0.40 and 0.38 for predicting no change", "work of separation": "an error in a change of 1.04 J/m², against a bar of 0.45 and 0.54 for predicting no change"}}, "warnings": ["Nothing tests how far the two crystals would react in time, or whether this interface could be grown. Other faces, endings or oxygen contents can give very different values."], "caution": "Some of these results are doubtful; see the notes after them.", "substrate": {"formula": "TlF", "space_group": "Pbcm", "lattice_lengths_A": [6.046, 5.356, 5.044], "face": "(100)", "cells_in_the_ending": 1, "outer_planes_before_relaxing": "Tl₂, F₂ at 0.8 Å, F₂ at 2.4 Å", "on_the_relaxed_bare_face": "each element's outermost atom lies at a depth of 0.0 Å for Tl and 0.8 Å for F", "hse06_gap_eV": 3.49, "r2scan_rvv10_gap_without_spin_orbit_coupling_eV": 3.12, "spin_orbit_coupling_included": true, "bare_ionisation_energy_eV": 6.1, "bare_electron_affinity_eV": 2.6}, "film": {"formula": "Hf3Te2", "space_group": "I4/mmm", "lattice_lengths_A": [3.68, 3.68, 18.276], "face": "(001)", "cells_in_the_ending": 1, "outer_planes_before_relaxing": "Te, Hf at 1.3 Å", "on_the_relaxed_bare_face": "each element's outermost atom lies at a depth of 0.0 Å for Te and 1.3 Å for Hf", "note": "The lattice lengths are the unstrained crystal's, and the bare levels the strained film's.", "bare_work_function_eV": 4.11}, "fit": "2 cells of Hf₃Te₂(001) on 1 of TlF(100), with [110] along [001], in 27.0 Å² and 44 atoms; the film is strained by +2.9% and −3.1% in the plane and +0.5% along its normal", "values": {"electron_barrier_eV": 1.55, "hole_barrier_eV": 1.94, "work_of_separation_J_per_m2": 0.39, "shortest_distance_across_A": 3.85, "interface_dipole_eV": -0.04}, "standard_errors": {}, "definitions": {"electron_barrier_eV": "The substrate's conduction edge less the Fermi level.", "hole_barrier_eV": "The Fermi level less the substrate's valence edge.", "work_of_separation_J_per_m2": "The energy to part the interface into two relaxed slabs, with the film still strained.", "shortest_distance_across_A": "The shortest distance between an atom of the substrate and one of the film.", "interface_dipole_eV": "How far joining raises the film's levels against the substrate's, from where a common vacuum level puts them."}, "search": ["the learned potential PET-MAD, with D3's dispersion, relaxed 32 placings, and has a work of separation of 0.29 J/m² for this one", "TlF ends, before relaxing and in one cell of its face, in Tl₂, F₂ at 0.8 Å, F₂ at 2.4 Å", "Hf₃Te₂ ends, before relaxing and in one cell of its face, in Te, Hf at 1.3 Å"], "other_endings": [], "bonding": "shortest distance across 3.85 Å (Te–F, the film's atom first); contacts within 1.17 times their covalent radii and 0.7 Å of both atoms' shortest: none", "structure": {"cell_A": [[5.044, 0.0, 0.0], [0.0, 5.356, 0.0], [0.0, 0.0, 48.0]], "symbols": "Tl Tl F F F F Tl Tl Tl Tl F F F F Tl Tl Tl Tl F F F F Tl Tl Te Hf Hf Hf Te Te Hf Hf Hf Te Te Hf Hf Hf Te Te Hf Hf Hf Te", "substrate_atoms": 24, "positions_from_the_learned_potential_A": [[1.26, 2.63, 7.15], [3.78, 0.07, 7.14], [1.27, 5.04, 7.91], [3.79, 3.02, 7.91], [3.78, 0.34, 9.57], [1.26, 2.35, 9.57], [3.78, 2.74, 10.33], [1.26, 5.29, 10.33], [1.26, 2.61, 13.24], [3.78, 0.07, 13.24], [1.26, 5.02, 13.99], [3.78, 3.01, 13.99], [3.78, 0.34, 15.67], [1.26, 2.34, 15.67], [3.78, 2.75, 16.42], [1.26, 5.29, 16.42], [1.26, 2.59, 19.33], [3.78, 0.07, 19.33], [1.26, 5.0, 20.03], [3.79, 3.02, 20.05], [3.79, 0.33, 21.74], [1.26, 2.34, 21.74], [3.78, 2.75, 22.48], [1.27, 5.26, 22.47], [1.27, 5.35, 40.85], [1.27, 2.68, 39.52], [1.27, 5.35, 37.84], [1.27, 2.68, 36.14], [1.27, 5.36, 34.82], [1.26, 2.68, 31.7], [1.27, 0.0, 30.38], [1.27, 2.69, 28.68], [1.26, 0.0, 27.0], [1.26, 2.68, 25.66], [3.79, 2.68, 40.85], [3.79, 5.36, 39.52], [3.79, 2.68, 37.84], [3.79, 0.0, 36.14], [3.79, 2.68, 34.82], [3.79, 5.35, 31.7], [3.79, 2.68, 30.38], [3.79, 5.34, 28.68], [3.79, 2.68, 27.0], [3.79, 5.35, 25.66]], "relaxed_positions_A": [[1.26, 2.63, 7.15], [3.78, 0.07, 7.14], [1.27, 5.04, 7.91], [3.79, 3.02, 7.91], [3.78, 0.34, 9.57], [1.26, 2.35, 9.57], [3.78, 2.74, 10.33], [1.26, 5.29, 10.33], [1.26, 2.61, 13.24], [3.78, 0.07, 13.24], [1.26, 5.02, 13.99], [3.78, 3.01, 13.99], [3.78, 0.34, 15.67], [1.26, 2.34, 15.67], [3.78, 2.75, 16.42], [1.26, 5.29, 16.42], [1.26, 2.61, 19.34], [3.79, 0.07, 19.34], [1.27, 5.01, 20.09], [3.79, 3.02, 20.1], [3.79, 0.34, 21.75], [1.27, 2.33, 21.75], [3.79, 2.74, 22.51], [1.27, 5.28, 22.51], [1.27, 5.35, 40.85], [1.27, 2.67, 39.52], [1.27, 5.35, 37.83], [1.27, 2.68, 36.14], [1.26, 5.35, 34.81], [1.26, 2.67, 31.7], [1.26, -0.0, 30.37], [1.26, 2.68, 28.64], [1.26, -0.0, 26.92], [1.26, 2.67, 25.59], [3.79, 2.67, 40.85], [3.79, 5.35, 39.52], [3.79, 2.67, 37.83], [3.79, -0.0, 36.14], [3.79, 2.67, 34.81], [3.78, 5.35, 31.7], [3.79, 2.68, 30.37], [3.79, 5.36, 28.64], [3.79, 2.68, 26.92], [3.79, 5.36, 25.59]], "largest_force_eV_per_A": 0.031}, "notes_on_the_results": {"known_limit": "Against measurements of liquid metals on crystals with a gap, this method's works of separation did worse than predicting no change. They are those of ideal, clean faces, and can be many times the measured ones, above all on diamond, SiC and nitrides. "}, "run_times": ["structure search with the learned potential PET-MAD and D3 (44 atoms): 81 s on 16 vCPUs (Intel Xeon).", "r²SCAN+rVV10 potentials and edges of a bulk crystal in our DFT code (8 atoms): 4 s on 16 vCPUs (AMD EPYC).", "HSE06 band edges of a bulk crystal in our DFT code (8 atoms): 8 s on 16 vCPUs (AMD EPYC).", "r²SCAN+rVV10 relaxation of a slab in our DFT code, 3 runs (20 to 44 atoms): 20 to 142 s each on 16 vCPUs (Intel Xeon).", "r²SCAN+rVV10 single point of a slab in our DFT code, 3 runs (20 to 44 atoms): 24 to 94 s each on 16 vCPUs (Intel Xeon)."]}